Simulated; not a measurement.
{"title": "Ordered monolayers of R–SH (R = octyl) on bare Al(111)", "method": "Plane-wave PAW DFT in VASP 6.6.1, at 0 K with no vibrations. rev-vdW-DF2 relaxed the structures, and r²SCAN+rVV10, optB88-vdW and BEEF-vdW are single points on those. The three vdW-DFs use VASP's recommended PAW datasets at 500 eV, and r²SCAN+rVV10 harder ones at 600 eV. The single points have real-space projectors, a dipole correction and on a metal a finer mesh of k-points than the relaxations. Smearing is Gaussian, of 0.15 eV on a metal and otherwise 0.03, and energies are extrapolated to none. At each density, rigid molecules with extended chains were packed from random starts, the learned potential PET-MAD-S with D3 relaxed and varied the best of those, and DFT relaxed the lowest few. The free molecule is the lowest of up to four conformers, with its chain extended.", "known_errors": "This kind of calculation missed our marks against measured monolayers, each of which was compared at its measured density, or else at the one with the lowest energy per molecule. For 33 layers the change of work function was off by 0.5 to 0.6 eV (69 to 87%, by the functional), mostly too negative, which is about as poor as guessing one value. Only 8 of those were measured from a clean face, and there rev-vdW-DF2 was off by 0.4 eV (56%). The tilts of 22 were off by 23° (109%), mostly too large. The thicknesses of 13 were off by 18%, and the densities of 18 by 19%, both mostly too small. The energies are unchecked. A second, harder search of 55 random layers found a packing over 0.1 eV lower for 3 of them, by up to 0.3 eV (16%). It moved their changes of work function, which depend strongly on the packing, by about 0.14 eV (12%) on average, and by up to 1.6 eV. Finer k-points moved 16 layers' energies by at most 0.02 eV (0.3% on average). The layer is a perfect crystal with at most three molecules in its cell, on a flat face. So small a cell can space the heads unevenly, which overstates a layer's crowding. A real layer has disordered chains, domains and pinholes, and may rebuild the face, as thiolates do on Cu, Ag and Au by binding adatoms. The search started from the stated form of the head, with acidic protons free to move, so another form may be lower. No barrier to forming the layer, or to its falling apart, was calculated. The energies leave out the entropy that a gas loses on binding, and any solvent, so they don't by themselves say which density forms. ", "face": {"name": "bare Al(111)", "made": "The slab was cut from the bulk crystal, with 4 atomic layers. The lowest 2 are held at the bulk's places. It keeps the lattice constants of r²SCAN+rVV10, and was relaxed again in each layer's own cell.", "known_error": "This slab is thin: in single points with six more planes, three layers bound 0.05 to 0.14 eV (3 to 4%) more weakly, and their changes of work function were up to 0.1 eV (8%) more negative."}, "molecule": {"formula": "C₈H₁₈S", "smiles": "SCCCCCCCC", "R": "octyl"}, "equation": "R–SH → RS* + ½ H₂", "notation": "* marks what is on the face, and a negative energy is downhill from the clean face and the gas. A tilt is from the face's normal, and the thickness runs from the clean face's highest atom to each molecule's highest, both other than H, and is averaged over the cell's molecules. The change of work function is that of the vacuum level over the face, against that under the slab.", "layers": [{"molecules_per_nm²": 4.84, "area_per_molecule_Å²": 20.7, "molecules_in_the_cell": 1, "k_points": "10×10", "energy_of_the_equation_per_molecule_eV": {"rev-vdW-DF2": -1.75, "r²SCAN+rVV10": -1.67, "optB88-vdW": -2.05, "BEEF-vdW": -1.39}, "energy_per_area_in_rev-vdW-DF2_eV_per_nm²": -8.4, "change_of_work_function_eV": {"rev-vdW-DF2": -0.86, "r²SCAN+rVV10": -0.95, "optB88-vdW": -0.8, "BEEF-vdW": -0.79}, "work_function_of_the_clean_slab_eV": {"rev-vdW-DF2": 4.3, "r²SCAN+rVV10": 4.21, "optB88-vdW": 4.26, "BEEF-vdW": 4.32}, "tilt_of_each_tail_degrees": [33], "thickness_Å": 10.8, "gauche_bonds_within_the_cell's_tails": 0, "each_molecule's_bonds_to_the_face_Å": ["S–Al 2.45, S–Al 2.45"], "packings_relaxed_with_the_potential": 51, "DFT's_other_packings_above_it_eV_per_molecule": [0.02, 0.09]}, {"molecules_per_nm²": 4.15, "area_per_molecule_Å²": 24.1, "molecules_in_the_cell": 2, "k_points": "4×9", "energy_of_the_equation_per_molecule_eV": {"rev-vdW-DF2": -1.79, "r²SCAN+rVV10": -1.72, "optB88-vdW": -2.08, "BEEF-vdW": -1.52}, "energy_per_area_in_rev-vdW-DF2_eV_per_nm²": -7.4, "change_of_work_function_eV": {"rev-vdW-DF2": -0.89, "r²SCAN+rVV10": -0.98, "optB88-vdW": -0.84, "BEEF-vdW": -0.82}, "work_function_of_the_clean_slab_eV": {"rev-vdW-DF2": 4.23, "r²SCAN+rVV10": 4.15, "optB88-vdW": 4.21, "BEEF-vdW": 4.27}, "tilt_of_each_tail_degrees": [40, 42], "thickness_Å": 9.9, "gauche_bonds_within_the_cell's_tails": 0, "each_molecule's_bonds_to_the_face_Å": ["S–Al 2.42, S–Al 2.48", "S–Al 2.46, S–Al 2.46"], "packings_relaxed_with_the_potential": 80, "DFT's_other_packings_above_it_eV_per_molecule": [0.09, 0.16]}, {"molecules_per_nm²": 3.63, "area_per_molecule_Å²": 27.6, "molecules_in_the_cell": 1, "k_points": "8×8", "energy_of_the_equation_per_molecule_eV": {"rev-vdW-DF2": -1.86, "r²SCAN+rVV10": -1.82, "optB88-vdW": -2.13, "BEEF-vdW": -1.6}, "energy_per_area_in_rev-vdW-DF2_eV_per_nm²": -6.7, "change_of_work_function_eV": {"rev-vdW-DF2": -0.86, "r²SCAN+rVV10": -0.93, "optB88-vdW": -0.81, "BEEF-vdW": -0.79}, "work_function_of_the_clean_slab_eV": {"rev-vdW-DF2": 4.25, "r²SCAN+rVV10": 4.17, "optB88-vdW": 4.22, "BEEF-vdW": 4.29}, "tilt_of_each_tail_degrees": [49], "thickness_Å": 8.9, "gauche_bonds_within_the_cell's_tails": 0, "each_molecule's_bonds_to_the_face_Å": ["S–Al 2.43, S–Al 2.46"], "packings_relaxed_with_the_potential": 60, "DFT's_other_packings_above_it_eV_per_molecule": [0.03, 0.07]}], "between_the_densities": {"molecules_per_nm²_with_the_lowest_energy_per_molecule": {"rev-vdW-DF2": 3.63, "r²SCAN+rVV10": 3.63, "optB88-vdW": 3.63, "BEEF-vdW": 3.63}, "one_density_is_within_0.05_eV_of_the_lowest_in_every_method": true, "energy_of_each_added_molecule_eV": {"from 3.63 to 4.15 per nm²": {"rev-vdW-DF2": -1.3, "r²SCAN+rVV10": -1.0, "optB88-vdW": -1.7, "BEEF-vdW": -0.9}, "from 4.15 to 4.84 per nm²": {"rev-vdW-DF2": -1.5, "r²SCAN+rVV10": -1.4, "optB88-vdW": -1.9, "BEEF-vdW": -0.6}}, "note": "An added molecule's energy is a small difference between two layers, which magnifies their errors several times."}, "structure_of_one_layer": {"molecules_per_nm²": 4.84, "cell_Å": [[-4.23, -2.442, 0.0], [0.0, -4.885, 0.0], [0.0, 0.0, 36.0]], "atoms_Å": ["Al -2.82 -3.26 1.00 held", "Al -1.41 -4.07 3.30 held", "Al -0.01 0.02 5.66", "Al -3.02 -3.38 7.90", "Al -1.41 -0.81 1.00 held", "Al 0.00 -1.63 3.30 held", "Al -2.80 -4.92 5.66", "Al -1.62 -0.90 8.34", "Al 0.00 -3.26 1.00 held", "Al -2.82 -1.63 3.30 held", "Al -1.36 -2.42 5.93", "Al -0.19 -3.40 8.33", "S -0.77 -2.08 10.31", "C -2.19 -2.71 11.29", "C -2.29 -2.02 12.64", "C -3.55 -2.43 13.39", "C -3.68 -1.78 14.77", "C -4.97 -2.16 15.49", "C -5.11 -1.54 16.88", "C -6.41 -1.94 17.59", "C -6.53 -1.34 18.99", "H -2.08 -3.80 11.38", "H -3.11 -2.52 10.70", "H -2.29 -0.93 12.49", "H -1.39 -2.25 13.25", "H -3.57 -3.53 13.50", "H -4.43 -2.18 12.77", "H -3.64 -0.68 14.65", "H -2.81 -2.05 15.39", "H -5.84 -1.87 14.87", "H -5.03 -3.26 15.58", "H -4.25 -1.84 17.50", "H -5.06 -0.43 16.80", "H -6.46 -3.04 17.64", "H -7.27 -1.63 16.97", "H -6.52 -0.24 18.96", "H -7.47 -1.65 19.48", "H -5.70 -1.67 19.63"]}, "run_times": ["rev-vdW-DF2 relaxation of a molecule in VASP, with the learned potential PET-MAD-S choosing the steps, 2 runs (27 atoms): 268 to 273 s each on 32 vCPUs (AMD EPYC).", "single points of a molecule in VASP, in rev-vdW-DF2, optB88-vdW, BEEF-vdW (27 atoms): 271 s on 32 vCPUs (AMD EPYC).", "single points of a molecule in VASP, in r²SCAN+rVV10 (27 atoms): 659 s on 32 vCPUs (AMD EPYC).", "rev-vdW-DF2 relaxation of a molecule in VASP, with the learned potential PET-MAD-S choosing the steps (2 atoms): 160 s on 8 vCPUs (AMD EPYC).", "single points of a molecule in VASP, in rev-vdW-DF2, optB88-vdW, BEEF-vdW (2 atoms): 206 s on 8 vCPUs (AMD EPYC).", "single points of a molecule in VASP, in r²SCAN+rVV10 (2 atoms): 183 s on 8 vCPUs (AMD EPYC).", "search over packings with the learned potential PET-MAD-S and D3, 2 runs (38 to 42 atoms): 108 to 184 s each on 16 vCPUs (AMD EPYC).", "rev-vdW-DF2 relaxation in VASP, with the learned potential PET-MAD-S choosing the steps, 13 runs (12 to 42 atoms): 345 to 1,261 s each on 16 vCPUs (AMD EPYC, Intel Xeon).", "single points in VASP, in rev-vdW-DF2, optB88-vdW, BEEF-vdW, 7 runs (12 to 42 atoms): 394 to 968 s each on 16 vCPUs (AMD EPYC).", "single points in VASP, in r²SCAN+rVV10, 6 runs (12 to 80 atoms): 702 to 1,553 s each on 32 vCPUs (AMD EPYC).", "single points in VASP, in rev-vdW-DF2, with spin, 2 runs (38 to 42 atoms): 295 to 499 s each on 16 vCPUs (AMD EPYC, Intel Xeon).", "search over packings with the learned potential PET-MAD-S and D3 (80 atoms): 645 s on 32 vCPUs (AMD EPYC).", "rev-vdW-DF2 relaxation in VASP, with the learned potential PET-MAD-S choosing the steps, 3 runs (80 atoms): 1,345 to 1,778 s each on 32 vCPUs (AMD EPYC).", "single points in VASP, in rev-vdW-DF2, optB88-vdW, BEEF-vdW (80 atoms): 1,451 s on 32 vCPUs (AMD EPYC).", "single points in VASP, in rev-vdW-DF2, with spin (80 atoms): 638 s on 32 vCPUs (Intel Xeon)."]}